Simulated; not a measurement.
{"series": "Slip in diamond-cubic Si", "what_changes": "the fault or slip", "about": "These values are gathered from the members' own records, and the series may have further members that aren't given here. A pair of members is compared in the methods that have both. The methods disagree on it if two put it in opposite orders, each by more than any stated margin, and it's otherwise too close to tell if one is within that margin. Signs are counted likewise. A percentage is null where the mean size is within the margin. Agreement between methods doesn't show that they're right.", "quantities": [{"quantity": "the highest energy on the straight path, in mJ/m²", "methods_and_checks": ["r²SCAN relaxed a member in the DFT code, with plane waves and PAW, and any other functional is a single point on that structure, scaled to its own volume but for HSE06 and TASK. The energy of slip hasn't been checked against measurements."], "members": [{"member": "slip by 1/2[1 -1 0] on (1 1 0)", "r2SCAN": 2122.0, "HSE06": 2200.0, "PBEsol": 1601.0, "LDA": 1647.0}, {"member": "slip by 1/2[1 -1 0] on (1 1 1), in the glide set", "note": "In HSE06 the DFT code warned of excitonic_instability. That is a numerical caution on a cell with little or no gap, and not a finding.", "r2SCAN": 4647.0, "HSE06": 4871.0, "PBEsol": 4293.0, "LDA": 4359.0}, {"member": "slip by 1/2[1 -1 0] on (1 1 1), in the shuffle set", "note": "In HSE06 the DFT code warned of small_band_overlap. That is a numerical caution on a cell with little or no gap, and not a finding.", "r2SCAN": 1842.0, "HSE06": 1927.0, "PBEsol": 1479.0, "LDA": 1512.0}, {"member": "slip by 1/2[1 1 0] on (0 0 1)", "r2SCAN": 3029.0, "HSE06": 3138.0, "PBEsol": 2453.0, "LDA": 2508.0}, {"member": "slip by 1/6[1 1 -2] on (1 1 1), in the glide set", "r2SCAN": 1912.0, "HSE06": 1994.0, "PBEsol": 1751.0, "LDA": 1776.0}, {"member": "slip by 1/6[1 1 -2] on (1 1 1), in the glide set, beside an intrinsic fault, as in twinning", "r2SCAN": 1939.0, "HSE06": 2020.0, "PBEsol": 1768.0, "LDA": 1794.0}], "agreement": {"margin": 5.0, "all methods": {"on_each_member's_sign": {"agree": 6, "disagree": 0}, "on_each_pair's_order": {"agree": 13, "disagree": 2}}, "HSE06 against r2SCAN": {"on_each_member's_sign": {"agree": 6, "disagree": 0}, "on_each_pair's_order": {"agree": 15, "disagree": 0}, "mean_difference": 110.0, "mean_absolute_difference_as_percent_of_the_mean_size": 4.3, "mean_absolute_difference_in_changes_between_members_as_percent_of_their_mean_size": 4.7}, "PBEsol against r2SCAN": {"on_each_member's_sign": {"agree": 6, "disagree": 0}, "on_each_pair's_order": {"agree": 13, "disagree": 2}, "mean_difference": -358.0, "mean_absolute_difference_as_percent_of_the_mean_size": 13.9, "mean_absolute_difference_in_changes_between_members_as_percent_of_their_mean_size": 17.8}, "LDA against r2SCAN": {"on_each_member's_sign": {"agree": 6, "disagree": 0}, "on_each_pair's_order": {"agree": 13, "disagree": 2}, "mean_difference": -316.0, "mean_absolute_difference_as_percent_of_the_mean_size": 12.2, "mean_absolute_difference_in_changes_between_members_as_percent_of_their_mean_size": 16.8}}}, {"quantity": "the highest energy on the path that relaxes sideways, in mJ/m²", "methods_and_checks": ["r²SCAN relaxed a member in the DFT code, with plane waves and PAW, and any other functional is a single point on that structure, scaled to its own volume but for HSE06 and TASK. The energy of slip hasn't been checked against measurements."], "members": [{"member": "slip by 1/2[1 -1 0] on (1 1 1), in the glide set", "note": "In HSE06 the DFT code warned of excitonic_instability. That is a numerical caution on a cell with little or no gap, and not a finding.", "r2SCAN": 1910.0, "HSE06": 1992.0, "PBEsol": 1747.0, "LDA": 1772.0}, {"member": "slip by 1/2[1 -1 0] on (1 1 1), in the shuffle set", "note": "In HSE06 the DFT code warned of small_band_overlap. That is a numerical caution on a cell with little or no gap, and not a finding.", "r2SCAN": 1771.0, "HSE06": 1855.0, "PBEsol": 1405.0, "LDA": 1436.0}], "agreement": {"margin": 5.0, "all methods": {"on_each_member's_sign": {"agree": 2, "disagree": 0}, "on_each_pair's_order": {"agree": 1, "disagree": 0}}, "HSE06 against r2SCAN": {"on_each_member's_sign": {"agree": 2, "disagree": 0}, "on_each_pair's_order": {"agree": 1, "disagree": 0}, "mean_difference": 83.0, "mean_absolute_difference_as_percent_of_the_mean_size": 4.5, "mean_absolute_difference_in_changes_between_members_as_percent_of_their_mean_size": 1.4}, "PBEsol against r2SCAN": {"on_each_member's_sign": {"agree": 2, "disagree": 0}, "on_each_pair's_order": {"agree": 1, "disagree": 0}, "mean_difference": -264.0, "mean_absolute_difference_as_percent_of_the_mean_size": 14.4, "mean_absolute_difference_in_changes_between_members_as_percent_of_their_mean_size": 146.0}, "LDA against r2SCAN": {"on_each_member's_sign": {"agree": 2, "disagree": 0}, "on_each_pair's_order": {"agree": 1, "disagree": 0}, "mean_difference": -236.0, "mean_absolute_difference_as_percent_of_the_mean_size": 12.8, "mean_absolute_difference_in_changes_between_members_as_percent_of_their_mean_size": 141.7}}}]}